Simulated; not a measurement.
{"material": "F-43m ScAuSn(110) on F-43m BAs(110)", "family": "junctions of semiconductors and insulators", "design": {"substrate": "BAs", "film": "ScAuSn", "fit": 1}, "method": "One abrupt interface between two stoichiometric slabs in vacuum, at 0 K, with the film strained to the substrate. Each crystal was relaxed beforehand in r²SCAN+rVV10 in VASP. The learned potential PET-MAD ranked its faces and endings, and with D3 chose the arrangement, and but for a ferromagnet set the film's thinning and inner displacements and each slab's far face, which DFT holds as they are. r²SCAN+rVV10 in our DFT code (PAW, 480 eV, dipole correction) relaxed up to 6 Å on each side of the interface, and the same atoms of each slab alone, for up to three pairs of endings. The values are those of the pair with the highest work of separation less what its two cuts cost in the potential. Band edges are those of the unstrained bulk crystals in HSE06, plus any spin–orbit shift from r²SCAN in VASP, lined up by the atoms' potentials in each slab's middle, and followed to the interface along any field there.", "check_against_measurements": {"summary": "The valence offsets were compared with published measurements on 103 pairs, whatever face was measured, and the conduction offsets on 40, many of them derived from measured gaps. They were 0.91 and 0.93 eV off (root mean square). Half of the valence offsets were within 0.38 eV, but 19 missed by over 1 eV, and the worst by 3.9 eV. Sorted afterwards, those with a face that is said to be made neutral by a partly filled plane, or with a warning of a field, did no better than predicting no change, and those with a gap of over 6 eV were about 1.2 eV off. The work and the dipole are unchecked. About a fifth of the library was added after this comparison: most of its magnets, ordered alloys and semimetals, every crystal of over 24 atoms, and those with Pr, Nd or a noble gas.", "properties": {"valence offset": {"bar": "missed, with a mean error in a change of 0.92 eV, against a bar of 0.35 and 1.76 for predicting no change", "least_change_taken_as_resolved": "0.95 eV"}, "conduction offset": {"bar": "missed, with a mean error in a change of 0.70 eV, against a bar of 0.35 and 1.42 for predicting no change", "least_change_taken_as_resolved": "0.95 eV"}}}, "known_limit": "Our DFT code often warns that a k-mesh, which is shifted off Γ, lacks the crystal's symmetry. For 107 bulk crystals with that warning, the HSE06 gaps were within 0.1 eV of VASP's. Its effect on the slabs is untested.", "warnings": ["Nothing tests whether the two crystals would react, or whether this interface could be grown. Other faces, endings or oxygen contents can give very different values."], "caution": "Some of these results are doubtful; see the notes after them.", "substrate": {"formula": "BAs", "space_group": "F-43m", "lattice_lengths_A": [4.78, 4.78, 4.78], "face": "(110)", "cells_in_the_ending": 1, "outer_planes_before_relaxing": "BAs, BAs at 1.7 Å", "hse06_gap_eV": 1.75, "spin_orbit_coupling_included": true, "bare_ionisation_energy_eV": 5.45, "bare_electron_affinity_eV": 3.69}, "film": {"formula": "ScAuSn", "space_group": "F-43m", "lattice_lengths_A": [6.45, 6.45, 6.45], "face": "(110)", "cells_in_the_ending": 1, "outer_planes_before_relaxing": "ScAuSn, ScAuSn at 2.3 Å", "hse06_gap_eV": 0.16, "spin_orbit_coupling_included": true, "bare_ionisation_energy_eV": 4.19, "bare_electron_affinity_eV": 4.04}, "fit": "1 cell of ScAuSn(110) on 2 of BAs(110), with [1-10] along [001], in 32.3 Å² and 86 atoms; the film is strained by +4.8% and +4.8% in the plane and −3.4% along its normal", "values": {"valence_offset_eV": 0.46, "conduction_offset_eV": -1.14, "work_of_separation_J_per_m2": 1.69, "shortest_distance_across_A": 2.41, "interface_dipole_eV": -0.8, "alignment": "straddling (type I), with the lower conduction edge in ScAuSn and the higher valence edge in ScAuSn"}, "standard_errors": {}, "definitions": {"valence_offset_eV": "The film's valence edge less the substrate's.", "conduction_offset_eV": "The film's conduction edge less the substrate's.", "work_of_separation_J_per_m2": "The energy to part the interface into two relaxed slabs, with the film still strained.", "shortest_distance_across_A": "The shortest distance between an atom of the substrate and one of the film.", "interface_dipole_eV": "How far joining raises the film's levels against the substrate's, from where a common vacuum level puts them."}, "search": ["the learned potential PET-MAD, with D3's dispersion, relaxed 32 placings, and has a work of separation of 1.91 J/m² for this one", "BAs ends, before relaxing and in one cell of its face, in BAs, BAs at 1.7 Å", "ScAuSn ends, before relaxing and in one cell of its face, in ScAuSn, ScAuSn at 2.3 Å"], "other_endings": [], "bonding": "shortest distance across 2.41 Å (Sn–B, the film's atom first); contacts within 1.17 times their covalent radii and 0.7 Å of both atoms' shortest: Sn–B 3.1 per nm² at 2.41 Å, Sc–B 3.1 per nm² at 2.41 Å, Au–As 3.1 per nm² at 2.51 Å, Sc–As 3.1 per nm² at 2.91 Å", "structure": {"cell_A": [[0.0, 4.78, 0.0], [-6.761, 0.0, 0.0], [0.0, 0.0, 57.6]], "symbols": "B As B As B As B As B As B As B As B As B As B As B As B As B As B As B As B As B As B As B As B As B As B As B As B As B As B As B As B As Sc Au Sn Sc Au Sn Sc Au Sn Sc Au Sn Sc Au Sn Sc Au Sn Sc Au Sn Sc Au Sn Sc Au Sn Sc Au Sn", "substrate_atoms": 56, "positions_from_the_learned_potential_A": [[-1.69, 2.12, 7.27], [-3.38, 1.12, 6.75], [-3.38, 4.78, 8.57], [-1.69, 3.61, 8.59], [-1.69, 2.38, 10.29], [-3.38, 1.19, 10.27], [-3.38, 0.0, 11.97], [-1.69, 3.59, 11.97], [-1.69, 2.39, 13.66], [-3.38, 1.2, 13.66], [-3.38, 0.0, 15.35], [-1.69, 3.59, 15.35], [-1.69, 2.39, 17.04], [-3.38, 1.2, 17.04], [-3.38, 4.78, 18.73], [-1.69, 3.59, 18.73], [-1.69, 2.39, 20.42], [-3.38, 1.2, 20.42], [-3.38, 0.0, 22.11], [-1.69, 3.59, 22.11], [-1.69, 2.39, 23.8], [-3.38, 1.2, 23.8], [-3.39, 4.77, 25.47], [-1.69, 3.58, 25.48], [-1.69, 2.33, 27.14], [-3.41, 1.2, 27.16], [-3.41, 4.73, 28.75], [-1.72, 3.62, 28.72], [-5.07, 2.12, 7.27], [-0.0, 1.12, 6.75], [-0.0, 4.78, 8.57], [-5.07, 3.61, 8.59], [-5.07, 2.38, 10.29], [-6.76, 1.19, 10.27], [0.0, 0.0, 11.97], [-5.07, 3.59, 11.97], [-5.07, 2.39, 13.66], [0.0, 1.2, 13.66], [0.0, 0.0, 15.35], [-5.07, 3.59, 15.35], [-5.07, 2.39, 17.04], [0.0, 1.2, 17.04], [0.0, 4.78, 18.73], [-5.07, 3.59, 18.73], [-5.07, 2.39, 20.42], [0.0, 1.2, 20.42], [0.0, 0.0, 22.11], [-5.07, 3.59, 22.11], [-5.07, 2.39, 23.8], [0.0, 1.2, 23.8], [-6.76, 4.78, 25.49], [-5.08, 3.59, 25.48], [-5.08, 2.41, 27.17], [-6.74, 1.18, 27.19], [-6.75, 4.75, 28.86], [-5.07, 3.49, 28.98], [-0.3, 3.37, 50.57], [-5.48, 0.98, 50.64], [-3.92, 3.37, 50.85], [-3.77, 0.97, 48.56], [-2.19, 3.36, 48.54], [-0.56, 0.97, 48.54], [-0.42, 3.36, 46.35], [-5.54, 0.97, 46.35], [-3.89, 3.36, 46.35], [-3.8, 0.97, 44.15], [-2.16, 3.36, 44.15], [-0.51, 0.97, 44.15], [-0.42, 3.36, 41.95], [-5.54, 0.97, 41.95], [-3.89, 3.36, 41.95], [-3.8, 0.97, 39.74], [-2.16, 3.36, 39.74], [-0.51, 0.97, 39.74], [-0.42, 3.36, 37.54], [-5.54, 0.97, 37.54], [-3.89, 3.36, 37.54], [-3.8, 0.97, 35.34], [-2.16, 3.36, 35.34], [-0.51, 0.97, 35.34], [-0.33, 3.34, 33.24], [-5.51, 0.97, 33.1], [-3.9, 3.39, 33.14], [-4.08, 1.26, 30.66], [-2.08, 3.2, 31.18], [-0.61, 0.86, 30.97]], "relaxed_positions_A": [[-1.69, 2.12, 7.27], [-3.38, 1.12, 6.75], [-3.38, 4.78, 8.57], [-1.69, 3.61, 8.59], [-1.69, 2.38, 10.29], [-3.38, 1.19, 10.27], [-3.38, 0.0, 11.97], [-1.69, 3.59, 11.97], [-1.69, 2.39, 13.66], [-3.38, 1.2, 13.66], [-3.38, 0.0, 15.35], [-1.69, 3.59, 15.35], [-1.69, 2.39, 17.04], [-3.38, 1.2, 17.04], [-3.38, 4.78, 18.73], [-1.69, 3.59, 18.73], [-1.69, 2.39, 20.42], [-3.38, 1.2, 20.42], [-3.38, 0.0, 22.11], [-1.69, 3.59, 22.11], [-1.69, 2.39, 23.8], [-3.38, 1.2, 23.8], [-3.38, 4.77, 25.49], [-1.69, 3.58, 25.48], [-1.67, 2.33, 27.15], [-3.39, 1.2, 27.18], [-3.38, 4.72, 28.81], [-1.69, 3.64, 28.71], [-5.07, 2.12, 7.27], [-0.0, 1.12, 6.75], [-0.0, 4.78, 8.57], [-5.07, 3.61, 8.59], [-5.07, 2.38, 10.29], [-6.76, 1.19, 10.27], [0.0, 0.0, 11.97], [-5.07, 3.59, 11.97], [-5.07, 2.39, 13.66], [0.0, 1.2, 13.66], [0.0, 0.0, 15.35], [-5.07, 3.59, 15.35], [-5.07, 2.39, 17.04], [0.0, 1.2, 17.04], [0.0, 4.78, 18.73], [-5.07, 3.59, 18.73], [-5.07, 2.39, 20.42], [0.0, 1.2, 20.42], [0.0, 0.0, 22.11], [-5.07, 3.59, 22.11], [-5.07, 2.39, 23.8], [0.0, 1.2, 23.8], [-6.75, 4.77, 25.48], [-5.07, 3.59, 25.48], [-5.07, 2.41, 27.16], [-6.72, 1.18, 27.18], [-6.75, 4.77, 28.87], [-5.06, 3.5, 28.96], [-0.36, 3.39, 50.58], [-5.54, 1.0, 50.66], [-3.98, 3.39, 50.87], [-3.83, 0.99, 48.57], [-2.25, 3.38, 48.55], [-0.62, 0.99, 48.55], [-0.48, 3.38, 46.37], [-5.6, 0.99, 46.37], [-3.95, 3.38, 46.37], [-3.86, 0.99, 44.16], [-2.22, 3.38, 44.16], [-0.57, 0.99, 44.16], [-0.48, 3.38, 41.96], [-5.6, 0.99, 41.96], [-3.95, 3.38, 41.96], [-3.86, 0.99, 39.76], [-2.22, 3.38, 39.76], [-0.57, 0.99, 39.76], [-0.48, 3.38, 37.56], [-5.6, 0.99, 37.55], [-3.95, 3.38, 37.55], [-3.86, 0.99, 35.35], [-2.22, 3.38, 35.35], [-0.57, 0.99, 35.35], [-0.41, 3.36, 33.2], [-5.58, 0.99, 33.13], [-3.96, 3.4, 33.16], [-4.21, 1.28, 30.64], [-2.19, 3.26, 31.15], [-0.67, 0.89, 31.0]], "largest_force_eV_per_A": 0.033}, "notes_on_the_results": {"warnings": ["In the slab of ScAuSn, the elements' potentials have shifted from the bulk's by amounts that differ by 0.48 eV, and their mean places its edges.", "The joined cell has next to no gap in r²SCAN, so the offsets depend on how the states there are filled."]}, "run_times": ["structure search with the learned potential PET-MAD and D3 (86 atoms): 136 s on 16 vCPUs (AMD EPYC).", "r²SCAN+rVV10 potentials and edges of a bulk crystal in our DFT code, 2 runs (2 to 3 atoms): 4 s each on 16 vCPUs (AMD EPYC).", "HSE06 band edges of a bulk crystal in our DFT code, 2 runs (2 to 3 atoms): 8 to 10 s each on 16 vCPUs (AMD EPYC, Intel Xeon).", "r²SCAN+rVV10 relaxation of a slab in our DFT code, 3 runs (30 to 86 atoms): 49 to 209 s each on 16 vCPUs (AMD EPYC).", "r²SCAN+rVV10 single point of a slab in our DFT code, 3 runs (30 to 86 atoms): 28 to 177 s each on 16 vCPUs (AMD EPYC, Intel Xeon)."]}